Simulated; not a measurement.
{"material": "P4₂/mnm MnF₂(100) on Pnma LaScO₃(001)", "family": "junctions of semiconductors and insulators", "design": {"substrate": "LaScO3", "film": "MnF2", "fit": 1}, "method": "One abrupt interface between two stoichiometric slabs in vacuum, at 0 K, with the film strained to the substrate. Indices are on the axes of each space group's standard setting. Each crystal was relaxed beforehand in r²SCAN+rVV10 in VASP. The learned potential PET-MAD ranked its faces and endings, and with D3 chose the arrangement, and but for magnetic metals and some other magnets set the film's thinning and inner displacements and each slab's far face, which DFT holds as they are. r²SCAN+rVV10 in our DFT code (PAW, 480 eV, dipole correction) relaxed up to 6 Å on each side of the interface, and the same atoms of each slab alone, for up to three pairs of endings. The values are those of the pair with the highest work of separation less the cost of its two cuts, which is the potential's less what the bare slabs gain in DFT. Band edges are those of the unstrained bulk crystals in HSE06, plus any spin–orbit shift from r²SCAN in VASP, lined up by the atoms' potentials in each slab's middle, and followed to the interface along any field there.", "check_against_measurements": {"summary": "The valence offsets were compared with published measurements on 103 pairs, whatever face was measured, and the conduction offsets on 40, many of them derived from measured gaps. They were 0.91 and 0.93 eV off (root mean square). Half of the valence offsets were within 0.38 eV, but 19 missed by over 1 eV, and the worst by 3.9 eV. Sorted afterwards, those with a face that is said to be made neutral by a partly filled plane, or with a warning of a field, did no better than predicting no change, and those with a gap of over 6 eV were about 1.2 eV off. The work and the dipole are unchecked. About a fifth of the library was added after this comparison: most of its magnets, ordered alloys and semimetals, every crystal of over 24 atoms, and those with Pr, Nd or a noble gas.", "properties": {"valence offset": {"bar": "missed, with a mean error in a change of 0.92 eV, against a bar of 0.35 and 1.76 for predicting no change", "least_change_taken_as_resolved": "0.95 eV"}, "conduction offset": {"bar": "missed, with a mean error in a change of 0.70 eV, against a bar of 0.35 and 1.42 for predicting no change", "least_change_taken_as_resolved": "0.95 eV"}}}, "warnings": ["HSE06 can miss a magnet's gap by over 1 eV. It makes those of iron(III)'s and chromium(III)'s oxides too wide, and those of manganese(II)'s compounds too narrow.", "Nothing tests how far the two crystals would react in time, or whether this interface could be grown. Other faces, endings or oxygen contents can give very different values."], "caution": "Some of these results are doubtful; see the notes after them.", "substrate": {"formula": "LaScO3", "space_group": "Pnma", "lattice_lengths_A": [5.786, 8.083, 5.672], "face": "(001)", "cells_in_the_ending": 1, "outer_planes_before_relaxing": "O, O at 0.5 Å, O at 1.1 Å, La₂Sc₂ at 1.7 Å (the cut goes through a plane of O₂, and leaves it partly filled, with O)", "on_the_relaxed_bare_face": "each element's outermost atom lies at a depth of 0.0 Å for O, 0.9 Å for La and 0.9 Å for Sc", "hse06_gap_eV": 5.84, "r2scan_rvv10_gap_without_spin_orbit_coupling_eV": 4.51, "spin_orbit_coupling_included": true, "bare_ionisation_energy_eV": 7.02, "bare_electron_affinity_eV": 1.18}, "film": {"formula": "MnF2", "space_group": "P4_2/mnm", "lattice_lengths_A": [4.835, 4.835, 3.29], "face": "(100)", "cells_in_the_ending": 1, "outer_planes_before_relaxing": "F, Mn at 0.9 Å, F at 1.9 Å, F at 2.4 Å", "on_the_relaxed_bare_face": "each element's outermost atom lies at a depth of 0.0 Å for F and 0.9 Å for Mn", "space_group_note": "The group is that without the spins. The cell was relaxed in a magnetic order of lower symmetry.", "note": "The lattice lengths are the unstrained crystal's, and the bare levels the strained film's.", "hse06_gap_eV": 4.82, "r2scan_rvv10_gap_without_spin_orbit_coupling_eV": 2.88, "spin_orbit_coupling_included": false, "bare_ionisation_energy_eV": 7.48, "bare_electron_affinity_eV": 2.66}, "fit": "3 cells of MnF₂(100) on 1 of LaScO₃(001), with [01-1] along [100], in 46.8 Å² and 142 atoms; the film is strained by +0.8% and −2.8% in the plane and +1.1% along its normal", "values": {"valence_offset_eV": 0.53, "conduction_offset_eV": -0.49, "work_of_separation_J_per_m2": 1.97, "shortest_distance_across_A": 1.94, "interface_dipole_eV": 0.99, "alignment": "straddling (type I), with the lower conduction edge in MnF₂ and the higher valence edge in MnF₂"}, "standard_errors": {"work_of_separation_J_per_m2": 0.06, "valence_offset_eV": 0.09, "conduction_offset_eV": 0.09, "interface_dipole_eV": 0.29, "shortest_distance_across_A": 0.01}, "definitions": {"valence_offset_eV": "The film's valence edge less the substrate's.", "conduction_offset_eV": "The film's conduction edge less the substrate's.", "work_of_separation_J_per_m2": "The energy to part the interface into two relaxed slabs, with the film still strained.", "shortest_distance_across_A": "The shortest distance between an atom of the substrate and one of the film.", "interface_dipole_eV": "How far joining raises the film's levels against the substrate's, from where a common vacuum level puts them.", "standard_errors": "Rough allowances for tied endings, a field in a slab, charge in r²SCAN's bands or a semimetal's gap on the k-mesh. They aren't statistical, and leave out the method's own error."}, "search": ["the learned potential PET-MAD, with D3's dispersion, relaxed 48 placings of 2 pairs of endings, and has a work of separation of 2.18 J/m² for this one", "LaScO₃ ends, before relaxing and in one cell of its face, in O, O at 0.5 Å, O at 1.1 Å, La₂Sc₂ at 1.7 Å (the cut goes through a plane of O₂, and leaves it partly filled, with O)", "MnF₂ ends, before relaxing and in one cell of its face, in F, Mn at 0.9 Å, F at 1.9 Å, F at 2.4 Å", "the potential has no spin, and was given Zn in place of Mn", "in the search, magnetic MnF₂ kept its bulk's structure throughout"], "other_endings": ["in the same DFT with LaScO₃ ending in O₂, O at 0.6 Å, La₂Sc₂ at 1.2 Å, O at 1.7 Å, which ranks 0.02 J/m² behind: valence offset +0.70 eV, conduction offset −0.32 eV, dipole +1.57 eV and work of separation 1.86 J/m², with a bare ionisation energy of 6.61 eV for LaScO₃ and Mn–O nearest across (its joined cell's furthest atom, of O, moved 2.23 Å; less sure, for a rearranged joined cell)", "another pair of endings ties with the first, in this ranking or in the potential's alone, so its values could have come first"], "bonding": "shortest distance across 1.94 Å (Mn–O, the film's atom first); contacts within 1.17 times their covalent radii and 0.7 Å of both atoms' shortest: Mn–O 6.4 per nm² at 1.94–2.08 Å, F–Sc 4.3 per nm² at 2.11–2.15 Å, F–La 6.4 per nm² at 2.37–2.71 Å", "magnetism": ["bulk MnF₂ is antiferromagnetic, with 4.6 µB on Mn, which came lowest from 7 collinear starts in VASP's r²SCAN before it was relaxed, by 15 meV for each magnetic atom; longer and non-collinear orders weren't tried, and the real crystal's may differ", "in our DFT code's spheres, which differ from VASP's, its magnetic atoms nearest the interface have 3.9 to 4.2 µB on Mn, against 4.1 µB on Mn at the bare face; inside the slab they have 4.2 µB on Mn", "MnF₂'s cells are counted as magnetic ones, and its slab's moments needn't cancel", "with spins started as in the bulk, the joined cell has 0.0 µB, and its parts 0.0"], "moments_of_the_structures_atoms_bohr_magnetons": [0.0, -0.0, -0.0, 0.0, 0.0, 0.0, 0.0, -0.0, -0.0, 0.0, 0.0, -0.0, -0.0, 0.0, -0.0, -0.0, 0.0, -0.0, -0.0, -0.0, -0.0, -0.0, -0.0, 0.0, -0.0, -0.0, 0.0, -0.0, -0.0, -0.0, -0.0, -0.0, 0.0, 0.0, 0.0, 0.0, 0.0, 0.0, 0.0, 0.0, 0.0, 0.0, 0.0, 0.0, 0.0, 0.0, 0.0, 0.0, 0.0, 0.0, 0.0, 0.0, 0.0, 0.0, 0.0, 0.0, 0.0, 0.0, 0.0, 0.0, 0.0, 0.0, 0.0, 0.0, 0.01, 0.01, 0.01, 0.04, 0.04, 0.05, -0.07, -4.16, -0.02, 0.02, 4.18, 0.03, -0.03, -4.18, -0.03, 0.03, 4.18, 0.03, -0.03, -4.18, -0.03, 0.03, 4.18, 0.03, -0.03, -4.17, -0.02, 0.03, 4.04, 0.04, -0.07, -4.16, -0.02, 0.02, 4.18, 0.03, -0.03, -4.18, -0.03, 0.03, 4.18, 0.03, -0.03, -4.18, -0.03, 0.03, 4.18, 0.03, -0.03, -4.21, -0.03, 0.04, 4.16, 0.07, -0.07, -4.16, -0.02, 0.02, 4.18, 0.03, -0.03, -4.18, -0.03, 0.03, 4.18, 0.03, -0.03, -4.18, -0.03, 0.03, 4.18, 0.02, -0.03, -4.19, -0.04, 0.05, 3.94, 0.04], "structure": {"cell_A": [[5.786, 0.0, 0.0], [0.0, 8.083, 0.0], [0.0, 0.0, 51.84]], "symbols": "O O O La Sc Sc La O O O O O O La Sc Sc La O O O O O O La Sc Sc La O O O O O O La Sc Sc La O O O O O O La Sc Sc La O O O O O O La Sc Sc La O O O O O O La Sc Sc La O O O F Mn F F Mn F F Mn F F Mn F F Mn F F Mn F F Mn F F Mn F F Mn F F Mn F F Mn F F Mn F F Mn F F Mn F F Mn F F Mn F F Mn F F Mn F F Mn F F Mn F F Mn F F Mn F F Mn F F Mn F", "substrate_atoms": 70, "positions_from_the_learned_potential_A": [[3.64, 0.08, 6.52], [1.98, 3.94, 6.59], [0.25, 6.12, 7.03], [3.04, 2.16, 7.48], [5.45, 8.0, 7.48], [0.19, 4.12, 7.51], [2.69, 6.16, 7.43], [5.59, 2.03, 7.76], [4.07, 4.42, 8.55], [4.28, 7.49, 8.96], [1.11, 4.31, 9.26], [1.32, 7.73, 9.0], [2.73, 2.02, 9.79], [5.61, 6.05, 10.26], [2.9, 8.07, 10.35], [2.93, 4.05, 10.33], [0.25, 2.03, 10.34], [3.05, 6.04, 10.91], [4.63, 3.62, 11.46], [4.59, 0.5, 11.54], [1.71, 3.61, 12.0], [1.71, 0.43, 12.0], [0.19, 6.06, 12.59], [3.15, 2.02, 13.09], [0.0, 0.0, 13.16], [0.0, 4.04, 13.16], [2.64, 6.06, 13.22], [5.6, 2.02, 13.72], [4.07, 4.47, 14.31], [4.07, 7.66, 14.31], [1.18, 4.47, 14.84], [1.18, 7.66, 14.84], [2.71, 2.02, 15.43], [5.53, 6.06, 15.93], [2.89, 0.0, 15.99], [2.89, 4.04, 15.99], [0.25, 2.02, 16.06], [3.08, 6.06, 16.56], [4.61, 3.61, 17.15], [4.61, 0.43, 17.15], [1.71, 3.61, 17.67], [1.71, 0.43, 17.67], [0.19, 6.06, 18.27], [3.15, 2.02, 18.77], [0.0, 0.0, 18.83], [0.0, 4.04, 18.83], [2.64, 6.06, 18.89], [5.6, 2.02, 19.39], [4.07, 4.47, 19.99], [4.07, 7.66, 19.99], [1.17, 4.46, 20.49], [1.2, 7.61, 20.45], [2.72, 2.04, 21.11], [5.55, 6.05, 21.67], [2.87, 8.06, 21.61], [2.85, 4.08, 21.64], [0.22, 2.03, 21.74], [3.08, 6.06, 22.15], [4.57, 3.61, 22.85], [4.52, 0.38, 22.91], [1.6, 3.67, 23.33], [1.57, 0.5, 23.13], [5.62, 6.04, 23.99], [3.17, 2.06, 24.13], [0.25, 8.08, 24.58], [5.71, 3.99, 24.68], [3.08, 6.09, 24.57], [5.53, 1.92, 25.19], [3.89, 4.3, 25.59], [1.77, 7.46, 25.72], [3.98, 4.73, 45.32], [5.7, 3.92, 44.36], [5.49, 5.79, 43.4], [4.53, 3.1, 42.88], [0.88, 6.61, 41.92], [1.09, 4.73, 40.96], [3.98, 4.73, 40.43], [5.7, 3.92, 39.47], [5.49, 5.79, 38.52], [4.53, 3.1, 37.99], [0.88, 6.61, 37.03], [1.09, 4.73, 36.07], [3.98, 4.73, 35.54], [5.7, 3.92, 34.59], [5.49, 5.79, 33.63], [4.53, 3.1, 33.1], [0.88, 6.61, 32.14], [1.09, 4.73, 31.18], [3.98, 4.73, 30.66], [5.7, 3.92, 29.7], [5.49, 5.79, 28.74], [4.53, 3.1, 28.21], [2.81, 3.92, 27.25], [1.09, 4.73, 26.3], [0.12, 2.04, 45.32], [1.84, 1.22, 44.36], [1.64, 3.1, 43.4], [0.67, 0.4, 42.88], [2.81, 3.92, 41.92], [3.02, 2.04, 40.96], [0.12, 2.04, 40.43], [1.84, 1.22, 39.47], [1.64, 3.1, 38.52], [0.67, 0.4, 37.99], [2.81, 3.92, 37.03], [3.02, 2.04, 36.07], [0.12, 2.04, 35.54], [1.84, 1.22, 34.59], [1.64, 3.1, 33.63], [0.67, 0.4, 33.1], [2.81, 3.92, 32.14], [3.02, 2.04, 31.18], [0.12, 2.04, 30.66], [1.84, 1.22, 29.7], [1.64, 3.1, 28.74], [0.67, 0.4, 28.21], [4.74, 1.22, 27.25], [3.02, 2.04, 26.3], [2.05, 7.43, 45.32], [3.77, 6.61, 44.36], [3.56, 0.4, 43.4], [2.6, 5.79, 42.88], [4.74, 1.22, 41.92], [4.94, 7.43, 40.96], [2.05, 7.43, 40.43], [3.77, 6.61, 39.47], [3.56, 0.4, 38.52], [2.6, 5.79, 37.99], [4.74, 1.22, 37.03], [4.94, 7.43, 36.07], [2.05, 7.43, 35.54], [3.77, 6.61, 34.59], [3.56, 0.4, 33.63], [2.6, 5.79, 33.1], [4.74, 1.22, 32.14], [4.94, 7.43, 31.18], [2.05, 7.43, 30.66], [3.77, 6.61, 29.7], [3.56, 0.4, 28.74], [2.6, 5.79, 28.21], [0.88, 6.61, 27.25], [4.94, 7.43, 26.3]], "relaxed_positions_A": [[3.64, 0.08, 6.52], [1.98, 3.94, 6.59], [0.25, 6.12, 7.03], [3.04, 2.16, 7.48], [5.45, 8.0, 7.48], [0.19, 4.12, 7.51], [2.69, 6.16, 7.43], [5.59, 2.03, 7.76], [4.07, 4.42, 8.55], [4.28, 7.49, 8.96], [1.11, 4.31, 9.26], [1.32, 7.73, 9.0], [2.73, 2.02, 9.79], [5.61, 6.05, 10.26], [2.9, 8.07, 10.35], [2.93, 4.05, 10.33], [0.25, 2.03, 10.34], [3.05, 6.04, 10.91], [4.63, 3.62, 11.46], [4.59, 0.5, 11.54], [1.71, 3.61, 12.0], [1.71, 0.43, 12.0], [0.19, 6.06, 12.59], [3.15, 2.02, 13.09], [0.0, 0.0, 13.16], [0.0, 4.04, 13.16], [2.64, 6.06, 13.22], [5.6, 2.02, 13.72], [4.07, 4.47, 14.31], [4.07, 7.66, 14.31], [1.18, 4.47, 14.84], [1.18, 7.66, 14.84], [2.71, 2.02, 15.43], [5.53, 6.06, 15.93], [2.89, 0.0, 15.99], [2.89, 4.04, 15.99], [0.25, 2.02, 16.06], [3.08, 6.06, 16.56], [4.61, 3.61, 17.15], [4.61, 0.43, 17.15], [1.71, 3.61, 17.67], [1.71, 0.43, 17.67], [0.19, 6.06, 18.27], [3.15, 2.02, 18.77], [0.0, 0.0, 18.83], [0.0, 4.04, 18.83], [2.64, 6.06, 18.89], [5.6, 2.02, 19.39], [4.07, 4.47, 19.99], [4.07, 7.66, 19.99], [1.16, 4.43, 20.53], [1.18, 7.63, 20.46], [2.74, 2.04, 21.09], [5.53, 6.05, 21.59], [2.85, 8.1, 21.63], [2.87, 4.03, 21.67], [0.17, 2.05, 21.73], [3.04, 6.07, 22.16], [4.57, 3.59, 22.88], [4.42, 0.42, 23.0], [1.66, 3.63, 23.38], [1.52, 0.56, 23.12], [5.67, 6.05, 23.94], [3.08, 2.01, 24.44], [0.14, 8.08, 24.48], [5.75, 4.04, 24.6], [3.01, 6.08, 24.52], [5.58, 1.98, 25.2], [3.95, 4.27, 25.53], [1.73, 7.64, 25.65], [4.3, 4.96, 45.35], [6.02, 4.14, 44.39], [5.81, 6.01, 43.44], [4.85, 3.32, 42.91], [1.2, 6.83, 41.95], [1.41, 4.96, 40.99], [4.3, 4.96, 40.46], [6.02, 4.14, 39.51], [5.81, 6.01, 38.55], [4.85, 3.32, 38.02], [1.2, 6.83, 37.06], [1.41, 4.96, 36.1], [4.3, 4.96, 35.58], [6.02, 4.14, 34.62], [5.81, 6.01, 33.66], [4.85, 3.32, 33.13], [1.2, 6.83, 32.17], [1.38, 4.95, 31.26], [4.27, 4.96, 30.64], [6.0, 4.1, 29.78], [5.79, 5.98, 28.71], [4.94, 3.28, 28.22], [3.17, 4.08, 27.35], [1.28, 4.77, 26.13], [0.44, 2.26, 45.35], [2.16, 1.44, 44.39], [1.96, 3.32, 43.44], [0.99, 0.62, 42.91], [3.13, 4.14, 41.95], [3.34, 2.26, 40.99], [0.44, 2.26, 40.46], [2.16, 1.44, 39.51], [1.96, 3.32, 38.55], [0.99, 0.62, 38.02], [3.13, 4.14, 37.06], [3.34, 2.26, 36.1], [0.44, 2.26, 35.58], [2.16, 1.44, 34.62], [1.96, 3.32, 33.66], [0.99, 0.62, 33.13], [3.13, 4.14, 32.17], [3.36, 2.26, 31.2], [0.5, 2.23, 30.7], [2.2, 1.46, 29.64], [2.01, 3.44, 28.91], [0.86, 0.64, 28.27], [5.06, 1.47, 27.15], [2.97, 2.02, 26.8], [2.37, 7.65, 45.35], [4.09, 6.83, 44.39], [3.89, 0.62, 43.44], [2.92, 6.01, 42.91], [5.06, 1.44, 41.95], [5.27, 7.65, 40.99], [2.37, 7.65, 40.46], [4.09, 6.83, 39.51], [3.89, 0.62, 38.55], [2.92, 6.01, 38.02], [5.06, 1.44, 37.06], [5.27, 7.65, 36.1], [2.37, 7.65, 35.58], [4.09, 6.83, 34.62], [3.89, 0.62, 33.66], [2.92, 6.01, 33.13], [5.06, 1.44, 32.17], [5.24, 7.61, 31.25], [2.34, 7.64, 30.61], [4.09, 6.85, 29.71], [3.95, 0.62, 28.78], [2.92, 6.03, 28.14], [1.18, 6.86, 27.33], [4.54, 7.65, 26.01]], "largest_force_eV_per_A": 0.069}, "notes_on_the_results": {"warnings": ["LaScO₃'s bare levels, and so the dipole, are those of its partly filled plane, and may be far from a real surface's. So may the line-up, where the crystals hardly bond.", "The crystals have begun to react or mix, and the values include that. These atoms have lost at least half of their shortest bonds to their own crystal, and are bonded to the other: 1 F of MnF₂ (from Mn to Sc).", "Alone, the slab of LaScO₃ has rearranged, moving an atom of O by 1.3 Å, much as in the joined cell. Its bare levels are that slab's, and the work is measured against it."]}, "run_times": ["structure search with the learned potential PET-MAD and D3 (142 atoms): 453 s on 16 vCPUs (AMD EPYC).", "r²SCAN+rVV10 potentials and edges of a bulk crystal in our DFT code, 2 runs (6 to 20 atoms): 6 to 11 s each on 16 vCPUs (AMD EPYC).", "HSE06 band edges of a bulk crystal in our DFT code (20 atoms): 10 s on 60 vCPUs (AMD EPYC).", "HSE06 band edges of a bulk crystal in our DFT code (6 atoms): 20 s on 16 vCPUs (Intel Xeon).", "r²SCAN+rVV10 relaxation of a slab in our DFT code, 5 runs (70 to 142 atoms): 55 to 1,631 s each on 16 vCPUs (AMD EPYC, Intel Xeon).", "r²SCAN+rVV10 single point of a slab in our DFT code, 2 runs (142 atoms): 173 to 178 s each on 60 vCPUs (AMD EPYC).", "r²SCAN+rVV10 single point of a slab in our DFT code, 3 runs (70 to 72 atoms): 47 to 137 s each on 16 vCPUs (AMD EPYC, Intel Xeon)."]}